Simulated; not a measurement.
{"material": "P4mm PbTiO₃(100) on Pnma AgTe(100)", "family": "junctions of semiconductors and insulators", "design": {"substrate": "AgTe", "film": "PbTiO3", "fit": 1}, "method": "Our DFT code. r²SCAN+rVV10 with PAW at 480 eV and a dipole correction, on two stoichiometric slabs that meet at one interface, in vacuum. A metal's slab is about 12 Å thick, and another's about 18 to 22 Å, or less in the densest crystals. The learned potential PET-MAD, with D3, thins the strained film, relaxes each slab's far face, and searches the placings of a few stored endings. It moves a magnetic metal, and some other magnets, only as a whole, and those thin as a usual metal does. For up to three pairs of endings, DFT then relaxes up to 6 Å on each side of the interface, with the rest of the film rigid, and the same atoms of each slab alone. The values are those of the pair with the highest work of separation less the cost of its two cuts, which is the potential's less what the bare slabs gain in DFT. Band edges are the unstrained bulk crystals' in HSE06, plus spin–orbit shifts from r²SCAN in VASP where an element is as heavy as Cu (in a magnet, only with Se, Br, Te or I). They are lined up by the atoms' potentials in each slab's middle, and followed to the interface along any field there. Where a metal's carriers enter r²SCAN's own bands, they are read just behind the relaxed atoms. The crystals were relaxed once beforehand in VASP's r²SCAN+rVV10, and PET-MAD ranked their faces.", "check_against_measurements": {"summary": "The valence offsets were compared with published measurements on 103 pairs, whatever face was measured, and the conduction offsets on 40, many of them derived from measured gaps. They were 0.91 and 0.93 eV off (root mean square). Half of the valence offsets were within 0.38 eV, but 19 missed by over 1 eV, and the worst by 3.9 eV. Sorted afterwards, those with a face that is said to be made neutral by a partly filled plane, or with a warning of a field, did no better than predicting no change, and those with a gap of over 6 eV were about 1.2 eV off. The work and the dipole are unchecked. About a fifth of the library was added after this comparison: most of its magnets, ordered alloys and semimetals, every crystal of over 24 atoms, and those with Pr, Nd or a noble gas.", "properties": {"valence offset": {"bar": "missed, with a mean error in a change of 0.92 eV, against a bar of 0.35 and 1.76 for predicting no change", "least_change_taken_as_resolved": "0.95 eV"}, "conduction offset": {"bar": "missed, with a mean error in a change of 0.70 eV, against a bar of 0.35 and 1.42 for predicting no change", "least_change_taken_as_resolved": "0.95 eV"}}}, "no_result": "The band edges of bulk AgTe couldn't be calculated, so no DFT was run on the interface. The electrons did not reach self-consistency.", "run_times": ["r²SCAN+rVV10 potentials and edges of a bulk crystal in our DFT code, 2 runs (5 to 32 atoms): 4 to 20 s each on 16 vCPUs (AMD EPYC).", "HSE06 band edges of a bulk crystal in our DFT code (32 atoms): 47 s on 60 vCPUs (Intel Xeon).", "HSE06 band edges of a bulk crystal in our DFT code (5 atoms): 10 s on 16 vCPUs (AMD EPYC).", "structure search with the learned potential PET-MAD and D3 (221 atoms): 944 s on 16 vCPUs (AMD EPYC)."]}